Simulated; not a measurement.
{"material": "Pm-3m Mg₃NF₃(100) on Pnnm FeAs₂(101)", "family": "junctions of semiconductors and insulators", "design": {"substrate": "FeAs2", "film": "Mg3NF3", "fit": 1}, "method": "One abrupt interface between two stoichiometric slabs in vacuum, at 0 K, with the film strained to the substrate. Indices are on the axes of each space group's standard setting. Each crystal was relaxed beforehand in r²SCAN+rVV10 in VASP. The learned potential PET-MAD ranked its faces and endings, and with D3 chose the arrangement, and but for magnetic metals and some other magnets set the film's thinning and inner displacements and each slab's far face, which DFT holds as they are. r²SCAN+rVV10 in our DFT code (PAW, 480 eV, dipole correction) relaxed up to 6 Å on each side of the interface, and the same atoms of each slab alone, for up to three pairs of endings. The values are those of the pair with the highest work of separation less the cost of its two cuts, which is the potential's less what the bare slabs gain in DFT. Band edges are those of the unstrained bulk crystals in HSE06, plus any spin–orbit shift from r²SCAN in VASP, lined up by the atoms' potentials in each slab's middle, and followed to the interface along any field there.", "check_against_measurements": {"summary": "The valence offsets were compared with published measurements on 103 pairs, whatever face was measured, and the conduction offsets on 40, many of them derived from measured gaps. They were 0.91 and 0.93 eV off (root mean square). Half of the valence offsets were within 0.38 eV, but 19 missed by over 1 eV, and the worst by 3.9 eV. Sorted afterwards, those with a face that is said to be made neutral by a partly filled plane, or with a warning of a field, did no better than predicting no change, and those with a gap of over 6 eV were about 1.2 eV off. The work and the dipole are unchecked. About a fifth of the library was added after this comparison: most of its magnets, ordered alloys and semimetals, every crystal of over 24 atoms, and those with Pr, Nd or a noble gas.", "properties": {"valence offset": {"bar": "missed, with a mean error in a change of 0.92 eV, against a bar of 0.35 and 1.76 for predicting no change", "least_change_taken_as_resolved": "0.95 eV"}, "conduction offset": {"bar": "missed, with a mean error in a change of 0.70 eV, against a bar of 0.35 and 1.42 for predicting no change", "least_change_taken_as_resolved": "0.95 eV"}}}, "warnings": ["FeAs₂ is taken to have no magnetic order, and so has no spin here, whether or not r²SCAN would give it a moment.", "Nothing tests how far the two crystals would react in time, or whether this interface could be grown. Other faces, endings or oxygen contents can give very different values."], "caution": "Some of these results are doubtful; see the notes after them.", "substrate": {"formula": "FeAs2", "space_group": "Pnnm", "lattice_lengths_A": [5.241, 5.952, 2.864], "face": "(101)", "cells_in_the_ending": 1, "outer_planes_before_relaxing": "As₂, Fe₂ at 0.4 Å, As₂ at 0.9 Å, As₂ at 2.5 Å", "on_the_relaxed_bare_face": "each element's outermost atom lies at a depth of 0.0 Å for As and 0.5 Å for Fe", "hse06_gap_eV": 1.32, "r2scan_rvv10_gap_without_spin_orbit_coupling_eV": 0.52, "spin_orbit_coupling_included": true, "bare_ionisation_energy_eV": 5.38, "bare_electron_affinity_eV": 4.06}, "film": {"formula": "Mg3NF3", "space_group": "Pm-3m", "lattice_lengths_A": [4.181, 4.181, 4.181], "face": "(100)", "cells_in_the_ending": 1, "outer_planes_before_relaxing": "Mg₂NF, MgF₂ at 2.1 Å", "on_the_relaxed_bare_face": "each element's outermost atom lies at a depth of 0.0 Å for F, 0.2 Å for Mg and 0.2 Å for N", "note": "The lattice lengths are the unstrained crystal's, and the bare levels the strained film's.", "hse06_gap_eV": 5.48, "r2scan_rvv10_gap_without_spin_orbit_coupling_eV": 4.52, "spin_orbit_coupling_included": false, "bare_ionisation_energy_eV": 6.08, "bare_electron_affinity_eV": 0.59}, "fit": "2 cells of Mg₃NF₃(100) on 1 of FeAs₂(101), with [01-1] along [010], in 35.5 Å² and 124 atoms; the film is strained by +1.0% and +0.7% in the plane and −0.2% along its normal", "values": {"valence_offset_eV": -2.03, "conduction_offset_eV": 2.13, "work_of_separation_J_per_m2": 0.84, "shortest_distance_across_A": 2.31, "interface_dipole_eV": -1.33, "alignment": "straddling (type I), with the lower conduction edge in FeAs₂ and the higher valence edge in FeAs₂"}, "standard_errors": {}, "definitions": {"valence_offset_eV": "The film's valence edge less the substrate's.", "conduction_offset_eV": "The film's conduction edge less the substrate's.", "work_of_separation_J_per_m2": "The energy to part the interface into two relaxed slabs, with the film still strained.", "shortest_distance_across_A": "The shortest distance between an atom of the substrate and one of the film.", "interface_dipole_eV": "How far joining raises the film's levels against the substrate's, from where a common vacuum level puts them."}, "search": ["the learned potential PET-MAD, with D3's dispersion, relaxed 32 placings of 2 pairs of endings, and has a work of separation of 1.13 J/m² for this one", "FeAs₂ ends, before relaxing and in one cell of its face, in As₂, Fe₂ at 0.4 Å, As₂ at 0.9 Å, As₂ at 2.5 Å", "Mg₃NF₃ ends, before relaxing and in one cell of its face, in Mg₂NF, MgF₂ at 2.1 Å"], "other_endings": ["in the same DFT with Mg₃NF₃ ending in MgF₂, Mg₂NF at 2.1 Å, which ranks 0.38 J/m² behind: valence offset −0.58 eV, conduction offset +3.58 eV, dipole −0.66 eV and work of separation 0.45 J/m², with a bare ionisation energy of 5.30 eV for Mg₃NF₃ and F–As nearest across (its joined cell's furthest atom, of As, moved 0.16 Å; less sure, for next to no gap in the joined cell and states deep in a bare slab's gap)"], "bonding": "shortest distance across 2.31 Å (N–Fe, the film's atom first); contacts within 1.17 times their covalent radii and 0.7 Å of both atoms' shortest: N–Fe 5.6 per nm² at 2.31–2.32 Å, Mg–As 11.3 per nm² at 2.69–2.89 Å", "structure": {"cell_A": [[5.952, 0.0, 0.0], [0.0, 5.972, 0.0], [0.0, 0.0, 56.0]], "symbols": "As As Fe Fe As As As As Fe Fe As As As As Fe Fe As As As As Fe Fe As As As As Fe Fe As As As As Fe Fe As As As As Fe Fe As As As As Fe Fe As As As As Fe Fe As As Mg F F Mg Mg N F Mg F F Mg Mg N F Mg F F Mg Mg N F Mg F F Mg Mg N F Mg F F Mg Mg N F Mg F F Mg Mg N F Mg F F Mg Mg N F Mg F F Mg Mg N F Mg F F Mg Mg N F Mg F F Mg Mg N F", "substrate_atoms": 54, "positions_from_the_learned_potential_A": [[2.11, 4.21, 7.18], [0.87, 1.22, 7.18], [0.06, 5.09, 7.6], [2.92, 2.1, 7.61], [3.81, 5.94, 7.75], [5.12, 2.96, 7.75], [2.16, 2.83, 9.62], [0.82, 5.81, 9.62], [5.94, 3.64, 10.05], [2.99, 0.65, 10.05], [3.81, 4.5, 10.46], [5.12, 1.51, 10.46], [2.16, 1.44, 12.09], [0.82, 4.43, 12.09], [0.0, 2.27, 12.54], [2.98, 5.25, 12.54], [3.79, 3.09, 12.99], [5.13, 0.1, 12.99], [2.16, 0.07, 14.61], [0.82, 3.06, 14.61], [0.0, 0.89, 15.06], [2.98, 3.88, 15.06], [3.79, 1.71, 15.5], [5.13, 4.7, 15.5], [2.16, 4.67, 17.12], [0.82, 1.68, 17.12], [0.0, 5.49, 17.57], [2.98, 2.51, 17.57], [3.79, 0.34, 18.02], [5.13, 3.33, 18.02], [2.16, 3.3, 19.63], [0.82, 0.31, 19.63], [0.0, 4.12, 20.08], [2.98, 1.13, 20.08], [3.79, 4.94, 20.53], [5.13, 1.95, 20.53], [2.16, 1.92, 22.15], [0.82, 4.91, 22.15], [0.0, 2.75, 22.59], [2.98, 5.73, 22.59], [3.79, 3.57, 23.04], [5.13, 0.58, 23.04], [2.14, 0.53, 24.64], [0.84, 3.51, 24.64], [0.02, 1.36, 25.13], [2.95, 4.35, 25.12], [3.77, 2.15, 25.52], [5.16, 5.14, 25.52], [2.13, 5.16, 27.24], [0.84, 2.17, 27.24], [5.93, 0.09, 27.8], [2.99, 3.08, 27.81], [3.79, 0.91, 27.66], [5.13, 3.89, 27.66], [2.96, 3.19, 48.76], [1.47, 4.68, 48.82], [4.45, 4.69, 48.82], [4.45, 4.69, 46.74], [1.47, 4.68, 46.74], [2.96, 3.19, 46.71], [2.96, 0.21, 46.7], [2.96, 3.19, 44.63], [1.47, 4.69, 44.63], [4.45, 4.69, 44.63], [4.45, 4.69, 42.54], [1.48, 4.69, 42.54], [2.96, 3.19, 42.54], [2.96, 0.21, 42.54], [2.96, 3.19, 40.45], [1.48, 4.69, 40.45], [4.45, 4.69, 40.45], [4.45, 4.69, 38.37], [1.48, 4.69, 38.37], [2.96, 3.19, 38.37], [2.96, 0.21, 38.37], [2.96, 3.19, 36.28], [1.48, 4.69, 36.28], [4.45, 4.69, 36.28], [4.45, 4.69, 34.19], [1.47, 4.69, 34.2], [2.96, 3.19, 34.19], [2.96, 0.21, 34.19], [2.92, 3.19, 32.11], [1.47, 4.68, 32.09], [4.44, 4.69, 32.1], [4.39, 4.76, 30.07], [1.44, 4.66, 29.95], [2.95, 3.21, 29.98], [2.94, 0.2, 30.24], [5.94, 0.21, 48.76], [4.44, 1.7, 48.82], [1.47, 1.7, 48.82], [1.47, 1.7, 46.74], [4.45, 1.7, 46.74], [5.94, 0.21, 46.71], [5.94, 3.19, 46.7], [5.94, 0.21, 44.63], [4.45, 1.7, 44.63], [1.47, 1.7, 44.63], [1.48, 1.7, 42.54], [4.45, 1.7, 42.54], [5.94, 0.21, 42.54], [5.94, 3.19, 42.54], [5.94, 0.21, 40.45], [4.45, 1.7, 40.45], [1.48, 1.7, 40.45], [1.48, 1.7, 38.37], [4.45, 1.7, 38.37], [5.94, 0.21, 38.37], [5.94, 3.19, 38.37], [5.94, 0.21, 36.28], [4.45, 1.7, 36.28], [1.48, 1.7, 36.28], [1.48, 1.7, 34.2], [4.45, 1.7, 34.19], [5.94, 0.21, 34.19], [5.94, 3.19, 34.19], [0.02, 0.2, 32.11], [4.46, 1.71, 32.1], [1.48, 1.69, 32.09], [1.51, 1.67, 29.96], [4.5, 1.77, 30.07], [5.95, 0.22, 29.98], [0.01, 3.18, 30.25]], "relaxed_positions_A": [[2.11, 4.21, 7.18], [0.87, 1.22, 7.18], [0.06, 5.09, 7.6], [2.92, 2.1, 7.61], [3.81, 5.94, 7.75], [5.12, 2.96, 7.75], [2.16, 2.83, 9.62], [0.82, 5.81, 9.62], [5.94, 3.64, 10.05], [2.99, 0.65, 10.05], [3.81, 4.5, 10.46], [5.12, 1.51, 10.46], [2.16, 1.44, 12.09], [0.82, 4.43, 12.09], [0.0, 2.27, 12.54], [2.98, 5.25, 12.54], [3.79, 3.09, 12.99], [5.13, 0.1, 12.99], [2.16, 0.07, 14.61], [0.82, 3.06, 14.61], [0.0, 0.89, 15.06], [2.98, 3.88, 15.06], [3.79, 1.71, 15.5], [5.13, 4.7, 15.5], [2.16, 4.67, 17.12], [0.82, 1.68, 17.12], [0.0, 5.49, 17.57], [2.98, 2.51, 17.57], [3.79, 0.34, 18.02], [5.13, 3.33, 18.02], [2.16, 3.3, 19.63], [0.82, 0.31, 19.63], [0.0, 4.12, 20.08], [2.98, 1.13, 20.08], [3.79, 4.94, 20.53], [5.13, 1.95, 20.53], [2.16, 1.92, 22.15], [0.82, 4.91, 22.15], [0.0, 2.75, 22.59], [2.98, 5.73, 22.59], [3.79, 3.57, 23.04], [5.13, 0.58, 23.04], [2.14, 0.51, 24.65], [0.83, 3.49, 24.65], [0.03, 1.35, 25.12], [2.95, 4.34, 25.12], [3.78, 2.15, 25.54], [5.15, 5.14, 25.54], [2.12, 5.12, 27.29], [0.85, 2.13, 27.29], [5.93, 0.05, 27.77], [3.0, 3.04, 27.78], [3.79, 0.86, 27.7], [5.13, 3.84, 27.7], [2.96, 3.18, 48.85], [1.47, 4.67, 48.92], [4.45, 4.68, 48.92], [4.45, 4.68, 46.83], [1.47, 4.67, 46.83], [2.96, 3.18, 46.8], [2.96, 0.2, 46.79], [2.96, 3.18, 44.72], [1.47, 4.67, 44.72], [4.45, 4.68, 44.72], [4.45, 4.68, 42.63], [1.47, 4.68, 42.63], [2.96, 3.18, 42.63], [2.96, 0.2, 42.63], [2.96, 3.18, 40.54], [1.47, 4.68, 40.54], [4.45, 4.68, 40.54], [4.45, 4.68, 38.46], [1.47, 4.68, 38.46], [2.96, 3.18, 38.46], [2.96, 0.2, 38.46], [2.96, 3.18, 36.37], [1.47, 4.68, 36.37], [4.45, 4.68, 36.37], [4.45, 4.68, 34.27], [1.47, 4.67, 34.28], [2.96, 3.18, 34.28], [2.96, 0.19, 34.28], [2.93, 3.18, 32.19], [1.47, 4.67, 32.19], [4.45, 4.68, 32.19], [4.41, 4.72, 30.14], [1.45, 4.65, 30.05], [2.95, 3.18, 30.08], [2.95, 0.18, 30.32], [5.93, 0.19, 48.85], [4.44, 1.69, 48.92], [1.47, 1.69, 48.92], [1.47, 1.69, 46.83], [4.45, 1.69, 46.83], [5.94, 0.19, 46.8], [5.94, 3.18, 46.79], [5.94, 0.2, 44.72], [4.45, 1.69, 44.72], [1.47, 1.69, 44.72], [1.47, 1.69, 42.63], [4.45, 1.69, 42.63], [5.94, 0.2, 42.63], [5.94, 3.18, 42.63], [5.94, 0.2, 40.54], [4.45, 1.69, 40.54], [1.47, 1.69, 40.54], [1.47, 1.69, 38.46], [4.45, 1.69, 38.46], [5.94, 0.2, 38.46], [5.94, 3.18, 38.46], [5.94, 0.2, 36.37], [4.45, 1.69, 36.37], [1.47, 1.69, 36.37], [1.48, 1.69, 34.28], [4.45, 1.69, 34.27], [5.94, 0.2, 34.28], [5.94, 3.18, 34.28], [0.02, 0.19, 32.19], [4.46, 1.69, 32.19], [1.48, 1.68, 32.19], [1.5, 1.66, 30.06], [4.49, 1.74, 30.14], [5.95, 0.2, 30.08], [0.0, 3.17, 30.32]], "largest_force_eV_per_A": 0.024}, "notes_on_the_results": {"warnings": ["The slab of FeAs₂ carries a field, by which its levels are put 0.32 eV lower at the interface than in its middle. The values are less sure for that.", "Alone, the slab of FeAs₂ has states deep in its gap, as a face that isn't fully reconstructed does. Its bare levels, the dipole and the work may therefore be far from a real surface's, and so may the line-up where the crystals hardly bond.", "The joined cell has next to no gap in r²SCAN, so the offsets depend on how the states there are filled."]}, "run_times": ["structure search with the learned potential PET-MAD and D3 (124 atoms): 153 s on 16 vCPUs (Intel Xeon).", "r²SCAN+rVV10 potentials and edges of a bulk crystal in our DFT code, 2 runs (6 to 7 atoms): 11 to 17 s each on 16 vCPUs (AMD EPYC, Intel Xeon).", "HSE06 band edges of a bulk crystal in our DFT code, 2 runs (6 to 7 atoms): 4 to 8 s each on 16 vCPUs (AMD EPYC, Intel Xeon).", "r²SCAN+rVV10 relaxation of a slab in our DFT code, 5 runs (54 to 124 atoms): 53 to 872 s each on 16 vCPUs (AMD EPYC, Intel Xeon).", "r²SCAN+rVV10 single point of a slab in our DFT code, 5 runs (54 to 124 atoms): 23 to 194 s each on 16 vCPUs (AMD EPYC)."]}